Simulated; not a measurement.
{"formula": "Pd5Pt6Al", "space_group": "Cmmm", "property": "plasma frequency and Fermi velocity", "method": {"name": "r²SCAN", "program": "The DFT code and BoltzTraP2 26.3.1", "known_error": "In our tests on 28 metals, its plasma frequencies missed the measured ones by 13% in the median and were mostly too high, most of all in the magnets Fe and FeSn, at 1.7 and 2.6 times the measured."}, "notes": ["BoltzTraP2 interpolated the bands from 9612 irreducible k-points. The sums over the Fermi surface are at 300 K, without spin–orbit coupling. The plasma frequency is Drude's, unscreened. All electrons are taken to have one mean free path λ, which isn't calculated. Correlations that make electrons heavier are left out.", "These are the figures of the magnetic order that is given, and can change much with that order."], "caution": "The crystal's structure or ground state is in some doubt; see the notes after the results.", "structure": {"cell": {"a": 3.883, "b": 11.769, "c": 7.836}, "sites": [["Pd", "2a", 0, 0, 0], ["Pd", "4i", 0, 0.3348, 0], ["Pd", "4j", 0, 0.3357, 0.5], ["Pt", "4l", 0, 0.5, 0.2591], ["Pt", "8n", 0, 0.165, 0.2531], ["Al", "2d", 0, 0, 0.5]], "relaxed_in": "r²SCAN", "starting_structure": "a guess, made by putting other elements into another crystal's structure, and relaxing or resizing it with learned potentials"}, "values": {"plasma_frequency_eV": 5.19, "rms_fermi_velocity_1e5_m_per_s": 3.47, "resistivity_times_mean_free_path_1e-16_ohm_m2": 7.58, "lowest_plasma_frequency_eV": 4.51, "highest_plasma_frequency_eV": 5.77, "resistivity_times_mean_free_path_along_best_axis_1e-16_ohm_m2": 6.31, "resistivity_times_mean_free_path_along_worst_axis_1e-16_ohm_m2": 9.32}, "ground_state": {"method": "r²SCAN", "program": "dft", "energy_above_hull_meV_per_atom": 8, "magnetic_order": "ferromagnetic", "kind_of_order_is_decided_in_this_method": false}, "notes_on_the_results": {"notes": ["The plasma frequency is 5.77 eV along a, 5.21 along b and 4.51 along c, with a root mean square of 5.19.", "The resistivity times λ is 6.31 × 10⁻¹⁶ Ω m² along a, 7.70 along b and 9.32 along c, with a harmonic mean of 7.58.", "The mean plasma frequency is 3.72 eV for the majority spin and 3.61 eV for the minority spin, which add in squares. In these sums the two spins have 0.60 and 0.67 states per eV and atom, with root-mean-square velocities of 3.62 and 3.33 × 10⁵ m/s. With one relaxation time, the current's spin polarisation is 3%, in favour of the majority spin.", "The remaining notes are on the crystal's structure and ground state.", "The magnetic order is undecided, since the lowest states are too close to rank with confidence. DFT often gives a metal weak moments that the real one lacks, so this one's may not be real.", "The moments vanish in a run with spin–orbit coupling, so the magnetic order that is given may exist only without it."]}, "run_times": {"this_property": ["r²SCAN single point with band energies, 46 runs (12 atoms, 540 k-points, spin-polarised): from 21 s (bands at 81 k-points) to 80 s (bands at 386 k-points) on 16 vCPUs, summing to 35 min.", "BoltzTraP2, band interpolation and Boltzmann transport, 4 runs (12 atoms): from 11 s (24 bands, 81 irreducible k-points) to 26 s (25 bands, 1,326 irreducible k-points) on 4 vCPUs (AMD EPYC), summing to 66 s.", "BoltzTraP2, band interpolation and Boltzmann transport, 2 runs (12 atoms, 25 bands): 55 s (3,474 irreducible k-points) and 5.6 min (9,612 irreducible k-points) on 32 vCPUs.", "Together these used 13 vCPU-hours."]}}